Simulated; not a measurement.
{"series": "Adsorption of the compounds MCl4 on amorphous Ta₂O₅ with 4.7 OH per nm²", "what_changes": "the central atom M", "about": "These values are gathered from the members' own records, and the series may have further members that aren't given here. A pair of members is compared in the methods that have both. The methods disagree on it if two put it in opposite orders, each by more than any stated margin, and it's otherwise too close to tell if one is within that margin. Signs are counted likewise. A percentage is null where the mean size is within the margin. Agreement between methods doesn't show that they're right.", "quantities": [{"quantity": "adsorption energy, in eV", "methods_and_checks": ["Plane-wave PAW DFT, with one adsorbate in a periodic slab's cell. A learned potential proposed the poses, r²SCAN+rVV10 relaxed the best, and the other functionals took its lowest structure, which they relaxed again on metals and left as it was elsewhere, so another form may be lower in them. Each value is for the lowest structure found in which the adsorbate stays whole, counted from the clean slab and the free adsorbate, and is negative for binding. A member that reacted in every start, or in effect in its lowest structure, is missing. Reactions weren't searched for and no barrier was calculated, so a member with no remark on a lower product may be only metastable too. Members can also differ in their cell, as each one's coverage shows, and unlike surfaces in their slab's thickness and in how fully they're ended."], "members": [{"member": "SiCl4", "note": "0.8 per nm²; no bond to the surface, reaching below the outermost atoms; counted from a metastable form of the clean slab; the search also met a lower product of a reaction, at -1.79 eV in r²SCAN+rVV10; its class is unchecked against measurements", "r²SCAN+rVV10": -0.63, "rev-vdW-DF2": -0.53, "RPBE-D3": -0.67, "HSE06-D3": -0.87, "ωB97M-V": -0.71}, {"member": "TiCl4", "note": "0.8 per nm²; Ti bonded to the surface's O at 1.78 Å, hydrogen-bonded, with 1 O–H bond of the slab opened; counted from a metastable form of the clean slab; its class is unchecked against measurements", "r²SCAN+rVV10": -1.94, "rev-vdW-DF2": -1.69, "RPBE-D3": -1.7, "HSE06-D3": -2.16, "ωB97M-V": -1.94}, {"member": "HfCl4", "note": "0.8 per nm²; Hf bonded to the surface's O at 2.13 Å, hydrogen-bonded; counted from a metastable form of the clean slab; its class is unchecked against measurements; its own record has a doubt", "r²SCAN+rVV10": -2.21, "rev-vdW-DF2": -1.84, "RPBE-D3": -1.64, "HSE06-D3": -2.34, "ωB97M-V": -2.37}], "agreement": {"margin": 0.05, "all methods": {"on_each_member's_sign": {"agree": 3, "disagree": 0}, "on_each_pair's_order": {"agree": 2, "disagree": 1}}, "rev-vdW-DF2 against r²SCAN+rVV10": {"on_each_member's_sign": {"agree": 3, "disagree": 0}, "on_each_pair's_order": {"agree": 3, "disagree": 0}, "mean_difference": 0.24, "mean_absolute_difference_as_percent_of_the_mean_size": 15.1, "mean_absolute_difference_in_changes_between_members_as_percent_of_their_mean_size": 17.1}, "RPBE-D3 against r²SCAN+rVV10": {"on_each_member's_sign": {"agree": 3, "disagree": 0}, "on_each_pair's_order": {"agree": 2, "disagree": 1}, "mean_difference": 0.257, "mean_absolute_difference_as_percent_of_the_mean_size": 17.8, "mean_absolute_difference_in_changes_between_members_as_percent_of_their_mean_size": 38.6}, "HSE06-D3 against r²SCAN+rVV10": {"on_each_member's_sign": {"agree": 3, "disagree": 0}, "on_each_pair's_order": {"agree": 3, "disagree": 0}, "mean_difference": -0.197, "mean_absolute_difference_as_percent_of_the_mean_size": 12.3, "mean_absolute_difference_in_changes_between_members_as_percent_of_their_mean_size": 7.0}, "ωB97M-V against r²SCAN+rVV10": {"on_each_member's_sign": {"agree": 3, "disagree": 0}, "on_each_pair's_order": {"agree": 3, "disagree": 0}, "mean_difference": -0.08, "mean_absolute_difference_as_percent_of_the_mean_size": 5.0, "mean_absolute_difference_in_changes_between_members_as_percent_of_their_mean_size": 10.1}}}]}